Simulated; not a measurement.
{"formula": "BaLa2BeS5", "space_group": "P2_1/c", "property": "orbital make-up of the electronic states", "method": {"name": "r²SCAN, with Löwdin's projections of the states", "program": "our DFT code", "known_error": "In our tests on 61 crystals, our DFT code and VASP agreed within 0.05 eV on a centre and 1 point on a share nine times in ten, but another choice of orbitals often changes a share by 10 to 60% of itself, and typically moves a centre by 0.1 eV, or by 0.3 for an early metal's d and 0.7 for a metal's p."}, "notes": ["Our DFT code projects the states on free atoms' orbitals, made orthogonal by Löwdin's method, and our own script averages over energy, so counts and shares are approximate.", "A shell's centre is the mean energy of the middle 80% of its filled states, over all its element's atoms, and its marks are the means around their 10% and 90% points. Its count includes its share of the bonds, so a formally empty shell has one too.", "Energies are from the valence-band top, and states are counted down to −12 eV, or −17 for Ba 5p, La 5d and S 3p. A shell may have gaps between its marks, so its centre is a mean and needn't be a level. Weight in a distant band can pull a mark far out, and the centre too.", "The shares of the highest filled and the lowest empty state are means over any states that are degenerate with them. Those within 0.3 eV can differ, since a flatter band nearby can outweigh that state.", "The rest of the states lies in shells that aren't named, such as most elements' outer s, or in no orbital, as between the atoms. Most metals' empty p shells aren't projected on, so their neighbours' counts and shares take in part of that weight.", "The empty d shell of Ba is projected on for the shares, and not for the counts.", "The d shells of Ba and La are wide enough to take in part of the neighbours' states, so their weight in the filled states can be too high.", "The f shell of La is empty in the free atom, so its count is mixed in from other states, and its weight in the filled states depends much on the projection.", "r²SCAN puts the empty f levels of La too low, so their share of the lowest empty states can be too high.", "These states are calculated without spin–orbit coupling, which would split Ba 5p.", "The remaining notes are on the crystal's structure and ground state.", "The gap in r²SCAN is typically 20 to 30% too narrow, by our tests."], "structure": {"cell": {"a": 8.931, "b": 7.992, "c": 11.735, "beta": 90.66}, "sites": [["Ba", "4e", 0.0176, 0.0754, 0.3284], ["La", "4e", 0.2517, 0.591, 0.4834], ["La", "4e", 0.4856, 0.0715, 0.3219], ["Be", "4e", 0.2554, 0.1904, 0.6053], ["S", "4e", 0.0544, 0.1895, 0.0658], ["S", "4e", 0.2706, 0.1394, 0.7848], ["S", "4e", 0.2718, 0.673, 0.7237], ["S", "4e", 0.2743, 0.5286, 0.006], ["S", "4e", 0.4483, 0.176, 0.0728]], "relaxed_in": "r²SCAN", "starting_structure": "a guess, made by putting other elements into another crystal's structure, and relaxing or resizing it with learned potentials"}, "values": {"filled_shells": {"Ba 5p": {"electrons_per_atom": 6.0, "centre_eV": -12.22, "lower_mark_eV": -12.9, "upper_mark_eV": -11.2}, "La 5d": {"electrons_per_atom": 1.7, "centre_eV": null, "lower_mark_eV": null, "upper_mark_eV": -1.1}, "La 4f": {"electrons_per_atom": 0.2, "centre_eV": -1.45, "lower_mark_eV": -4.4, "upper_mark_eV": -0.5}, "S 3p": {"electrons_per_atom": 4.8, "centre_eV": -1.98, "lower_mark_eV": -3.8, "upper_mark_eV": -0.7}}, "shares_within_0.3_eV_of_the_valence_band_top_percent": {"S 3p": 92, "La 4f": 3, "La 5d": 2, "Ba 5d": 1, "the rest": 3}, "shares_within_0.3_eV_of_the_conduction_band_bottom_percent": {"La 5d": 48, "La 4f": 24, "Ba 5d": 14, "S 3p": 5, "the rest": 9}, "shares_of_the_highest_filled_state_percent": {"S 3p": 95, "La 4f": 2, "the rest": 2}, "shares_of_the_lowest_empty_state_percent": {"La 5d": 51, "Ba 5d": 23, "La 4f": 13, "S 3p": 5, "the rest": 9}}, "ground_state": {"method": "r²SCAN", "program": "our DFT code", "energy_above_hull_meV_per_atom": 0, "magnetic_order": "none"}, "notes_on_the_results": {"notes": ["Part of La 5d lies far down, among the s bands, which pull its lower mark down to −11.7 eV, and can pull its centre too, which comes out at −3.37 eV, so neither is given as a value.", "The highest energy at which Ba 5p holds most of the states is −12.12 eV, with no empty range between that and the next filled states."]}, "run_times": {"this_property": ["Our DFT code, r²SCAN single point with density of states, 2 runs (36 atoms, 36 k-points, 245-point k-mesh for the density of states): 3.7 to 4.2 min each on 16 vCPUs (Intel Xeon).", "Of these, the runs added for the analysis of the shells (methods run: r²SCAN) used 59 vCPU-minutes.", "Of these, the runs added for the analysis of the band edges (methods run: r²SCAN) used 67 vCPU-minutes.", "A calculation may also rest on runs that weren't added for it."]}}